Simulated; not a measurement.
{"material": "R3m MoS₂(0001) on Cmc2₁ SrBi₂Ta₂O₉(110)", "family": "junctions of semiconductors and insulators", "design": {"substrate": "SrBi2Ta2O9", "film": "MoS2 R3m", "fit": 1}, "method": "One abrupt interface between two stoichiometric slabs in vacuum, at 0 K, with the film strained to the substrate. Indices are on the axes of each space group's standard setting. Each crystal was relaxed beforehand in r²SCAN+rVV10 in VASP. The learned potential PET-MAD ranked its faces and endings, and with D3 chose the arrangement, and but for magnetic metals and some other magnets set the film's thinning and inner displacements and each slab's far face, which DFT holds as they are. r²SCAN+rVV10 in our DFT code (PAW, 480 eV, dipole correction) relaxed up to 6 Å on each side of the interface, and the same atoms of each slab alone, for up to three pairs of endings. The values are those of the pair with the highest work of separation less the cost of its two cuts, which is the potential's less what the bare slabs gain in DFT. Band edges are those of the unstrained bulk crystals in HSE06, plus any spin–orbit shift from r²SCAN in VASP, lined up by the atoms' potentials in each slab's middle, and followed to the interface along any field there.", "check_against_measurements": {"summary": "The valence offsets were compared with published measurements on 103 pairs, whatever face was measured, and the conduction offsets on 40, many of them derived from measured gaps. They were 0.91 and 0.93 eV off (root mean square). Half of the valence offsets were within 0.38 eV, but 19 missed by over 1 eV, and the worst by 3.9 eV. Sorted afterwards, those with a face that is said to be made neutral by a partly filled plane, or with a warning of a field, did no better than predicting no change, and those with a gap of over 6 eV were about 1.2 eV off. The work and the dipole are unchecked. About a fifth of the library was added after this comparison: most of its magnets, ordered alloys and semimetals, every crystal of over 24 atoms, and those with Pr, Nd or a noble gas.", "properties": {"valence offset": {"bar": "missed, with a mean error in a change of 0.92 eV, against a bar of 0.35 and 1.76 for predicting no change", "least_change_taken_as_resolved": "0.95 eV"}, "conduction offset": {"bar": "missed, with a mean error in a change of 0.70 eV, against a bar of 0.35 and 1.42 for predicting no change", "least_change_taken_as_resolved": "0.95 eV"}}}, "known_limit": "Our DFT code often warns that a k-mesh, which is shifted off Γ, lacks the crystal's symmetry. For 107 bulk crystals with that warning, the HSE06 gaps were within 0.1 eV of VASP's. Its effect on the slabs is untested.", "warnings": ["Only those faces of SrBi₂Ta₂O₉ that have small cells were tried, so it may have one of lower energy.", "Nothing tests how far the two crystals would react in time, or whether this interface could be grown. Other faces, endings or oxygen contents can give very different values."], "caution": "Some of these results are doubtful; see the notes after them.", "substrate": {"formula": "SrBi2Ta2O9", "space_group": "Cmc2_1", "lattice_lengths_A": [24.755, 5.533, 5.518], "face": "(110)", "cells_in_the_ending": 1, "outer_planes_before_relaxing": "O, BiO at 0.8 Å, TaO₂ at 1.3 Å, SrO₂ at 1.7 Å (the cut goes through a plane of BiO₂, and leaves it partly filled, with O)", "on_the_relaxed_bare_face": "each element's outermost atom lies at a depth of 0.0 Å for O, 0.7 Å for Bi, 1.1 Å for Ta and 1.1 Å for Sr", "hse06_gap_eV": 3.74, "r2scan_rvv10_gap_without_spin_orbit_coupling_eV": 2.9, "spin_orbit_coupling_included": true, "bare_ionisation_energy_eV": 7.17, "bare_electron_affinity_eV": 3.43}, "film": {"formula": "MoS2", "space_group": "R3m", "lattice_lengths_A": [3.178, 3.178, 18.608], "face": "(0001)", "cells_in_the_ending": 1, "outer_planes_before_relaxing": "S, Mo at 1.6 Å", "on_the_relaxed_bare_face": "each element's outermost atom lies at a depth of 0.0 Å for S and 1.6 Å for Mo", "note": "The lattice lengths are the unstrained crystal's, and the bare levels the strained film's.", "hse06_gap_eV": 1.41, "r2scan_rvv10_gap_without_spin_orbit_coupling_eV": 1.02, "spin_orbit_coupling_included": true, "bare_ionisation_energy_eV": 5.74, "bare_electron_affinity_eV": 4.33}, "fit": "8 cells of MoS₂(0001) on 1 of SrBi₂Ta₂O₉(110), with [10-10] along [001], in 70.0 Å² and 208 atoms; the film is strained by +0.3% and −0.2% in the plane and +0.4% along its normal", "values": {"valence_offset_eV": 1.32, "conduction_offset_eV": -1.01, "work_of_separation_J_per_m2": 0.33, "shortest_distance_across_A": 2.81, "interface_dipole_eV": -0.11, "alignment": "straddling (type I), with the lower conduction edge in MoS₂ and the higher valence edge in MoS₂"}, "standard_errors": {"work_of_separation_J_per_m2": 0.01, "valence_offset_eV": 0.08, "conduction_offset_eV": 0.08, "interface_dipole_eV": 0.01, "shortest_distance_across_A": 0.03}, "definitions": {"valence_offset_eV": "The film's valence edge less the substrate's.", "conduction_offset_eV": "The film's conduction edge less the substrate's.", "work_of_separation_J_per_m2": "The energy to part the interface into two relaxed slabs, with the film still strained.", "shortest_distance_across_A": "The shortest distance between an atom of the substrate and one of the film.", "interface_dipole_eV": "How far joining raises the film's levels against the substrate's, from where a common vacuum level puts them.", "standard_errors": "Rough allowances for tied endings, a field in a slab, charge in r²SCAN's bands or a semimetal's gap on the k-mesh. They aren't statistical, and leave out the method's own error."}, "search": ["the learned potential PET-MAD, with D3's dispersion, relaxed 48 placings of 3 pairs of endings, and has a work of separation of 0.39 J/m² for this one", "SrBi₂Ta₂O₉ ends, before relaxing and in one cell of its face, in O, BiO at 0.8 Å, TaO₂ at 1.3 Å, SrO₂ at 1.7 Å (the cut goes through a plane of BiO₂, and leaves it partly filled, with O)", "MoS₂ ends, before relaxing and in one cell of its face, in S, Mo at 1.6 Å"], "other_endings": ["in the same DFT with SrBi₂Ta₂O₉ ending in O, BiO at 1.0 Å, TaO₂ at 1.5 Å, SrO₂ at 1.9 Å (the cut goes through a plane of BiO₃, and leaves it partly filled, with O), which ranks 0.02 J/m² behind: valence offset +1.48 eV, conduction offset −0.84 eV, dipole −0.10 eV and work of separation 0.31 J/m², with a bare ionisation energy of 7.32 eV for SrBi₂Ta₂O₉ and S–O nearest across (its joined cell's furthest atom, of O, moved 0.65 Å)", "in the same DFT with SrBi₂Ta₂O₉ ending in BiO, O at 0.4 Å, O at 0.7 Å, Ta at 1.2 Å (the cut goes through a plane of BiO₃, and leaves it partly filled, with BiO), which ranks 0.05 J/m² behind: valence offset +1.27 eV, conduction offset −1.06 eV, dipole +0.15 eV and work of separation 0.26 J/m², with a bare ionisation energy of 6.86 eV for SrBi₂Ta₂O₉ and S–O nearest across (its joined cell's furthest atom, of O, moved 1.26 Å; less sure, for a rearranged joined cell and a rearranged bare slab)", "another pair of endings ties with the first, in this ranking or in the potential's alone, so its values could have come first"], "bonding": "shortest distance across 2.81 Å (S–O, the film's atom first); contacts within 1.17 times their covalent radii and 0.7 Å of both atoms' shortest: S–Sr 1.4 per nm² at 3.31 Å", "structure": {"cell_A": [[5.518, 0.0, 0.0], [0.0, 12.683, 0.0], [0.0, 0.0, 60.48]], "symbols": "O Bi O O Ta O O Sr O Ta O O O Bi Bi O O O Ta O Sr O O Ta O O Bi O O Bi O O Ta O O Sr O Ta O O O Bi Bi O O O Ta O Sr O O Ta O O Bi O O Bi O O Ta O O Sr O Ta O O O Bi Bi O O O Ta O Sr O O Ta O O Bi O O Bi O O Ta O O Sr O Ta O O O Bi Bi O O O Ta O Sr O O Ta O O Bi O S Mo S S Mo S S Mo S S Mo S S Mo S S Mo S S Mo S S Mo S S Mo S S Mo S S Mo S S Mo S S Mo S S Mo S S Mo S S Mo S S Mo S S Mo S S Mo S S Mo S S Mo S S Mo S S Mo S S Mo S S Mo S S Mo S S Mo S S Mo S S Mo S S Mo S S Mo S S Mo S", "substrate_atoms": 112, "positions_from_the_learned_potential_A": [[4.38, 2.94, 7.37], [5.14, 12.45, 8.27], [4.4, 6.86, 8.34], [2.93, 0.79, 8.5], [3.07, 2.69, 8.59], [2.58, 4.73, 8.52], [1.07, 10.96, 9.01], [0.1, 4.7, 8.64], [3.94, 10.88, 9.0], [3.02, 6.51, 9.48], [1.33, 2.69, 9.79], [4.15, 2.89, 10.08], [2.64, 8.23, 10.13], [5.33, 9.42, 10.08], [2.52, 11.8, 10.37], [5.33, 0.38, 10.27], [1.29, 5.87, 10.56], [4.09, 5.79, 10.83], [0.13, 2.05, 11.19], [1.24, 10.32, 11.62], [2.75, 3.95, 11.77], [4.01, 10.3, 11.67], [0.15, 3.86, 11.98], [0.13, 6.03, 12.1], [0.12, 7.86, 12.2], [1.55, 1.55, 12.41], [2.53, 8.8, 12.49], [4.29, 1.6, 12.61], [1.6, 5.7, 13.35], [5.3, 11.14, 13.44], [4.36, 5.65, 13.58], [2.91, 12.07, 13.84], [2.83, 1.27, 13.91], [2.89, 3.37, 14.13], [1.3, 9.64, 14.29], [0.03, 3.32, 14.35], [4.06, 9.62, 14.4], [2.83, 5.37, 14.82], [1.41, 1.36, 15.25], [4.17, 1.33, 15.41], [2.91, 7.1, 15.56], [5.3, 8.11, 15.6], [2.55, 10.61, 15.81], [0.15, 11.62, 15.85], [1.41, 4.71, 16.0], [4.17, 4.67, 16.16], [0.07, 0.67, 16.59], [1.3, 9.1, 17.01], [2.79, 2.71, 17.06], [4.06, 9.08, 17.12], [0.13, 2.67, 17.28], [0.07, 4.77, 17.5], [0.15, 6.65, 17.57], [1.6, 0.39, 17.83], [2.55, 7.58, 17.97], [4.36, 0.34, 18.06], [1.6, 4.49, 18.75], [5.3, 9.93, 18.84], [4.36, 4.44, 18.98], [2.91, 10.86, 19.24], [2.83, 0.06, 19.31], [2.89, 2.16, 19.53], [1.3, 8.43, 19.69], [0.03, 2.11, 19.75], [4.06, 8.41, 19.8], [2.83, 4.16, 20.22], [1.41, 0.16, 20.65], [4.17, 0.12, 20.81], [2.91, 5.89, 20.96], [5.3, 6.9, 21.0], [2.55, 9.4, 21.21], [0.15, 10.41, 21.25], [1.41, 3.5, 21.4], [4.17, 3.46, 21.56], [0.07, 12.14, 21.99], [1.3, 7.89, 22.41], [2.79, 1.51, 22.46], [4.06, 7.87, 22.52], [0.13, 1.46, 22.68], [0.07, 3.56, 22.9], [0.15, 5.44, 22.97], [1.6, 11.86, 23.23], [2.55, 6.37, 23.37], [4.36, 11.81, 23.46], [1.61, 3.31, 24.11], [5.28, 8.72, 24.31], [4.34, 3.21, 24.39], [2.96, 9.66, 24.61], [2.88, 11.51, 24.72], [2.8, 0.95, 24.82], [1.32, 7.25, 25.16], [5.47, 0.87, 25.04], [4.09, 7.16, 25.21], [2.86, 2.8, 25.61], [1.28, 11.66, 25.94], [3.99, 11.69, 26.32], [2.79, 4.51, 26.49], [0.07, 5.76, 26.42], [2.77, 8.07, 26.79], [5.31, 9.29, 26.72], [1.14, 2.29, 26.58], [3.95, 2.02, 26.98], [0.22, 11.01, 27.32], [1.5, 6.57, 27.8], [2.83, 0.14, 28.32], [4.16, 6.63, 27.84], [5.4, 0.2, 28.28], [0.19, 2.2, 28.19], [5.07, 3.96, 28.49], [1.56, 10.68, 28.51], [2.97, 5.01, 28.55], [1.74, 2.17, 29.16], [5.27, 11.41, 53.11], [3.43, 11.41, 51.56], [5.27, 11.41, 50.0], [0.67, 9.83, 46.97], [4.35, 9.83, 45.41], [0.67, 9.83, 43.86], [4.35, 9.83, 40.74], [5.27, 11.41, 39.19], [4.35, 9.83, 37.63], [5.27, 11.41, 34.6], [3.44, 11.39, 33.05], [5.26, 11.39, 31.48], [5.27, 1.9, 53.11], [3.43, 1.9, 51.56], [5.27, 1.9, 50.0], [0.67, 0.31, 46.97], [4.35, 0.31, 45.41], [0.67, 0.31, 43.86], [4.35, 0.31, 40.74], [5.27, 1.9, 39.19], [4.35, 0.31, 37.63], [5.27, 1.89, 34.6], [3.43, 1.91, 33.06], [5.25, 1.92, 31.5], [2.51, 0.31, 53.11], [0.67, 0.31, 51.56], [2.51, 0.32, 50.0], [3.43, 11.41, 46.97], [1.59, 11.41, 45.41], [3.43, 11.41, 43.86], [1.59, 11.41, 40.74], [2.51, 0.31, 39.19], [1.59, 11.41, 37.63], [2.5, 0.31, 34.59], [0.66, 0.31, 33.03], [2.52, 0.3, 31.51], [5.27, 5.07, 53.11], [3.43, 5.07, 51.56], [5.27, 5.07, 50.0], [0.67, 3.48, 46.97], [4.35, 3.48, 45.41], [0.67, 3.49, 43.86], [4.35, 3.48, 40.74], [5.27, 5.07, 39.19], [4.35, 3.49, 37.63], [5.28, 5.08, 34.63], [3.44, 5.09, 33.09], [5.27, 5.09, 31.52], [2.51, 3.49, 53.11], [0.67, 3.48, 51.56], [2.51, 3.49, 50.0], [3.43, 1.9, 46.97], [1.59, 1.9, 45.41], [3.43, 1.9, 43.86], [1.59, 1.9, 40.74], [2.51, 3.48, 39.19], [1.59, 1.9, 37.63], [2.51, 3.49, 34.62], [0.67, 3.5, 33.06], [2.52, 3.51, 31.55], [5.27, 8.24, 53.11], [3.43, 8.24, 51.56], [5.27, 8.24, 50.0], [0.67, 6.65, 46.97], [4.35, 6.65, 45.41], [0.67, 6.66, 43.86], [4.35, 6.65, 40.74], [5.27, 8.24, 39.19], [4.35, 6.66, 37.63], [5.27, 8.25, 34.62], [3.44, 8.24, 33.06], [5.27, 8.23, 31.5], [2.51, 6.66, 53.11], [0.67, 6.66, 51.56], [2.51, 6.66, 50.0], [3.43, 5.07, 46.97], [1.59, 5.07, 45.41], [3.43, 5.07, 43.86], [1.59, 5.07, 40.74], [2.51, 6.65, 39.19], [1.59, 5.07, 37.63], [2.51, 6.67, 34.63], [0.67, 6.66, 33.07], [2.51, 6.66, 31.52], [2.51, 9.83, 53.11], [0.67, 9.83, 51.56], [2.51, 9.83, 50.0], [3.43, 8.24, 46.97], [1.59, 8.24, 45.41], [3.43, 8.24, 43.86], [1.59, 8.24, 40.74], [2.51, 9.83, 39.19], [1.59, 8.24, 37.63], [2.51, 9.82, 34.61], [0.68, 9.82, 33.05], [2.52, 9.81, 31.5]], "relaxed_positions_A": [[4.38, 2.94, 7.37], [5.14, 12.45, 8.27], [4.4, 6.86, 8.34], [2.93, 0.79, 8.5], [3.07, 2.69, 8.59], [2.58, 4.73, 8.52], [1.07, 10.96, 9.01], [0.1, 4.7, 8.64], [3.94, 10.88, 9.0], [3.02, 6.51, 9.48], [1.33, 2.69, 9.79], [4.15, 2.89, 10.08], [2.64, 8.23, 10.13], [5.33, 9.42, 10.08], [2.52, 11.8, 10.37], [5.33, 0.38, 10.27], [1.29, 5.87, 10.56], [4.09, 5.79, 10.83], [0.13, 2.05, 11.19], [1.24, 10.32, 11.62], [2.75, 3.95, 11.77], [4.01, 10.3, 11.67], [0.15, 3.86, 11.98], [0.13, 6.03, 12.1], [0.12, 7.86, 12.2], [1.55, 1.55, 12.41], [2.53, 8.8, 12.49], [4.29, 1.6, 12.61], [1.6, 5.7, 13.35], [5.3, 11.14, 13.44], [4.36, 5.65, 13.58], [2.91, 12.07, 13.84], [2.83, 1.27, 13.91], [2.89, 3.37, 14.13], [1.3, 9.64, 14.29], [0.03, 3.32, 14.35], [4.06, 9.62, 14.4], [2.83, 5.37, 14.82], [1.41, 1.36, 15.25], [4.17, 1.33, 15.41], [2.91, 7.1, 15.56], [5.3, 8.11, 15.6], [2.55, 10.61, 15.81], [0.15, 11.62, 15.85], [1.41, 4.71, 16.0], [4.17, 4.67, 16.16], [0.07, 0.67, 16.59], [1.3, 9.1, 17.01], [2.79, 2.71, 17.06], [4.06, 9.08, 17.12], [0.13, 2.67, 17.28], [0.07, 4.77, 17.5], [0.15, 6.65, 17.57], [1.6, 0.39, 17.83], [2.55, 7.58, 17.97], [4.36, 0.34, 18.06], [1.6, 4.49, 18.75], [5.3, 9.93, 18.84], [4.36, 4.44, 18.98], [2.91, 10.86, 19.24], [2.83, 0.06, 19.31], [2.89, 2.16, 19.53], [1.3, 8.43, 19.69], [0.03, 2.11, 19.75], [4.06, 8.41, 19.8], [2.83, 4.16, 20.22], [1.41, 0.16, 20.65], [4.17, 0.12, 20.81], [2.91, 5.89, 20.96], [5.3, 6.9, 21.0], [2.55, 9.4, 21.21], [0.15, 10.41, 21.25], [1.41, 3.5, 21.4], [4.17, 3.46, 21.56], [0.07, 12.14, 21.99], [1.3, 7.89, 22.41], [2.79, 1.51, 22.46], [4.06, 7.87, 22.52], [0.13, 1.46, 22.68], [0.07, 3.56, 22.9], [0.15, 5.44, 22.97], [1.6, 11.86, 23.23], [2.55, 6.37, 23.37], [4.36, 11.81, 23.46], [1.6, 3.31, 24.13], [5.29, 8.71, 24.28], [4.34, 3.21, 24.39], [2.95, 9.66, 24.62], [2.88, 11.5, 24.71], [2.8, 0.95, 24.84], [1.32, 7.25, 25.15], [5.49, 0.87, 25.05], [4.1, 7.16, 25.21], [2.86, 2.8, 25.6], [1.3, 11.67, 25.98], [4.03, 11.68, 26.3], [2.8, 4.5, 26.49], [0.07, 5.77, 26.41], [2.77, 8.07, 26.78], [5.33, 9.29, 26.74], [1.18, 2.25, 26.62], [3.99, 2.03, 26.95], [0.22, 10.99, 27.34], [1.5, 6.56, 27.78], [2.82, 0.16, 28.21], [4.17, 6.62, 27.84], [5.35, 0.2, 28.33], [0.19, 2.19, 28.21], [5.06, 3.93, 28.52], [1.56, 10.7, 28.53], [2.98, 5.01, 28.54], [1.73, 2.15, 29.2], [5.25, 11.42, 53.18], [3.41, 11.42, 51.62], [5.25, 11.42, 50.07], [0.65, 9.83, 47.04], [4.33, 9.83, 45.48], [0.65, 9.83, 43.93], [4.33, 9.83, 40.81], [5.25, 11.42, 39.25], [4.33, 9.83, 37.7], [5.26, 11.42, 34.59], [3.42, 11.41, 33.05], [5.25, 11.4, 31.48], [5.25, 1.91, 53.18], [3.41, 1.9, 51.62], [5.25, 1.91, 50.07], [0.65, 0.32, 47.04], [4.33, 0.32, 45.48], [0.65, 0.32, 43.93], [4.33, 0.32, 40.81], [5.25, 1.9, 39.25], [4.33, 0.32, 37.7], [5.25, 1.9, 34.6], [3.41, 1.91, 33.06], [5.23, 1.92, 31.49], [2.49, 0.32, 53.18], [0.65, 0.32, 51.62], [2.49, 0.32, 50.07], [3.41, 11.42, 47.04], [1.57, 11.42, 45.48], [3.41, 11.42, 43.93], [1.57, 11.42, 40.81], [2.49, 0.32, 39.25], [1.57, 11.42, 37.7], [2.48, 0.31, 34.59], [0.65, 0.32, 33.03], [2.5, 0.31, 31.5], [5.25, 5.08, 53.18], [3.41, 5.08, 51.62], [5.25, 5.08, 50.07], [0.65, 3.49, 47.04], [4.33, 3.49, 45.48], [0.65, 3.49, 43.93], [4.33, 3.49, 40.81], [5.25, 5.07, 39.25], [4.33, 3.49, 37.7], [5.26, 5.08, 34.63], [3.42, 5.08, 33.09], [5.25, 5.09, 31.51], [2.49, 3.49, 53.18], [0.65, 3.49, 51.62], [2.49, 3.49, 50.07], [3.41, 1.9, 47.04], [1.57, 1.9, 45.48], [3.41, 1.91, 43.93], [1.57, 1.9, 40.81], [2.49, 3.49, 39.25], [1.57, 1.91, 37.7], [2.49, 3.48, 34.62], [0.65, 3.5, 33.06], [2.5, 3.51, 31.54], [5.25, 8.25, 53.18], [3.41, 8.25, 51.62], [5.25, 8.25, 50.07], [0.65, 6.66, 47.04], [4.33, 6.66, 45.48], [0.65, 6.66, 43.93], [4.33, 6.66, 40.81], [5.25, 8.25, 39.25], [4.33, 6.66, 37.7], [5.26, 8.26, 34.61], [3.42, 8.25, 33.06], [5.26, 8.24, 31.5], [2.49, 6.66, 53.18], [0.65, 6.66, 51.62], [2.49, 6.66, 50.07], [3.41, 5.07, 47.04], [1.57, 5.07, 45.48], [3.41, 5.08, 43.93], [1.57, 5.07, 40.81], [2.49, 6.66, 39.25], [1.57, 5.08, 37.7], [2.5, 6.67, 34.62], [0.65, 6.67, 33.07], [2.5, 6.66, 31.52], [2.49, 9.83, 53.18], [0.65, 9.83, 51.62], [2.49, 9.83, 50.07], [3.41, 8.25, 47.04], [1.57, 8.25, 45.48], [3.41, 8.25, 43.93], [1.57, 8.25, 40.81], [2.49, 9.83, 39.25], [1.57, 8.25, 37.7], [2.5, 9.84, 34.61], [0.66, 9.83, 33.04], [2.5, 9.82, 31.49]], "largest_force_eV_per_A": 0.065}, "notes_on_the_results": {"warnings": ["SrBi₂Ta₂O₉'s bare levels, and so the dipole, are those of its partly filled plane, and may be far from a real surface's. So may the line-up, where the crystals hardly bond."]}, "run_times": ["structure search with the learned potential PET-MAD and D3 (208 atoms): 699 s on 16 vCPUs (Intel Xeon).", "r²SCAN+rVV10 potentials and edges of a bulk crystal in our DFT code, 2 runs (3 to 28 atoms): 9 to 16 s each on 16 vCPUs (AMD EPYC).", "HSE06 band edges of a bulk crystal in our DFT code (28 atoms): 33 s on 60 vCPUs (AMD EPYC).", "HSE06 band edges of a bulk crystal in our DFT code (3 atoms): 17 s on 16 vCPUs (AMD EPYC).", "r²SCAN+rVV10 relaxation of a slab in our DFT code, 7 runs (96 to 208 atoms): 41 to 1,411 s each on 16 vCPUs (AMD EPYC).", "r²SCAN+rVV10 single point of a slab in our DFT code, 7 runs (96 to 208 atoms): 47 to 315 s each on 16 vCPUs (AMD EPYC, Intel Xeon)."]}